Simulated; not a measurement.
{"series": "Pairs of Si on a site of Al with a defect on a site of As in zinc-blende AlAs, at the charge 0", "what_changes": "the partner", "about": "These values are gathered from the members' own records, and the series may have further members that aren't given here. A pair of members is compared in the methods that have both. The methods disagree on it if two put it in opposite orders, each by more than any stated margin, and it's otherwise too close to tell if one is within that margin. Signs are counted likewise. A percentage is null where the mean size is within the margin. Agreement between methods doesn't show that they're right.", "quantities": [{"quantity": "the relaxation volume, in Å³", "methods_and_checks": ["Plane-wave PAW DFT, from supercells' stresses, with each method on its own lattice. Against measurements, and as a share of their mean size, HSE06 missed the volumes of 12 dopants in Si, Ge, GaAs and diamond by 20% on average, the pressure shifts of 16 levels in Si, Ge, GaAs and InP by 19%, and the traceless dipoles of 6 defects in Si and diamond by 26%, with every clear sign right. Most of those levels' shifts are largely the band's own. No other host was checked, and so no oxide or nitride."], "members": [{"member": "C on a site of As", "HSE06": -35.7, "DD-r²SCAN": -34.6, "r²SCAN": -34.6}, {"member": "O on a site of As", "HSE06": -27.2, "DD-r²SCAN": -26.4, "r²SCAN": -26.2}, {"member": "Te on a site of As", "HSE06": 7.5, "DD-r²SCAN": 8.0, "r²SCAN": 8.3}, {"member": "a vacancy of As", "HSE06": -24.0, "DD-r²SCAN": -22.5, "r²SCAN": -22.4}], "agreement": {"margin": 0.7, "all methods": {"on_each_member's_sign": {"agree": 4, "disagree": 0}, "on_each_pair's_order": {"agree": 6, "disagree": 0}}, "DD-r²SCAN against HSE06": {"on_each_member's_sign": {"agree": 4, "disagree": 0}, "on_each_pair's_order": {"agree": 6, "disagree": 0}, "mean_difference": 0.975, "mean_absolute_difference_as_percent_of_the_mean_size": 4.1, "mean_absolute_difference_in_changes_between_members_as_percent_of_their_mean_size": 2.5}, "r²SCAN against HSE06": {"on_each_member's_sign": {"agree": 4, "disagree": 0}, "on_each_pair's_order": {"agree": 6, "disagree": 0}, "mean_difference": 1.13, "mean_absolute_difference_as_percent_of_the_mean_size": 4.8, "mean_absolute_difference_in_changes_between_members_as_percent_of_their_mean_size": 1.9}}}]}